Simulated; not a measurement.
{"series": "Reactions of Nb(CH3)3Cl2 in the gas: insertion at Nb–CH3", "what_changes": "the other molecule", "about": "These values are gathered from the members' own records, and the series may have further members that aren't given here. A pair of members is compared in the methods that have both. The methods disagree on it if two put it in opposite orders, each by more than any stated margin, and it's otherwise too close to tell if one is within that margin. Signs are counted likewise. A percentage is null where the mean size is within the margin. Agreement between methods doesn't show that they're right.", "quantities": [{"quantity": "the reaction's enthalpy at 298 K, in kJ/mol", "methods_and_checks": ["Single points in def2-TZVPD in PySCF, on ωB97X-D3(BJ) structures (or in a few cases ωB97X-V's) that the learned potential OrbMol-v2 proposed, with harmonic thermal terms. Each is one reaction of free molecules in the gas, which was listed by rule, and the pair may react faster in another way. Against measurements on small molecules, ωB97M-V missed three of our five marks. Its reaction enthalpies are off by 7 kJ/mol on average (8%) in 27 cases with no transition metal, which passed, and by 20 (24%) in 14 with one, which missed. Its 16 rates of abstraction are off threefold on average, which passed. Its 12 other rates are off twentyfold, and their changes between like cases by 106%, which missed. The worst are its only two of transition metals: Ti(NMe2)4 with NH3 is ten million times too slow, for no known reason, and Fe(CO)4 with H2, which changes spin, 20,000 times too fast. Its 20 activation energies are off by 7 kJ/mol (42%), which missed. In that order CCSD(T), which lacks that Ti case, is off by 6%, 16%, elevenfold, eightfold and 21%. Four more cases have no calculated rate. Nearly all the rates are of silanes and germanes, and none is of Mo, W, Ru, Rh or Ir, nor of an exchange between centres, a silylation, an addition to an oxo or a transfer of O."], "members": [{"member": "Nb(CH3)3Cl2 + SiCl2 → Nb(SiCl2CH3)(CH3)2Cl2", "note": "Its own record has doubts.", "ωB97M-V": -169.1, "PW6B95-D3(BJ)": -179.9, "PBE0-D3(BJ)": -192.8, "r²SCAN-D4": -187.7}, {"member": "Nb(CH3)3Cl2 + SiF2 → Nb(SiF2CH3)(CH3)2Cl2", "note": "Its own record has doubts.", "ωB97M-V": -153.4, "PW6B95-D3(BJ)": -162.2, "PBE0-D3(BJ)": -174.9, "r²SCAN-D4": -172.2}, {"member": "Nb(CH3)3Cl2 + SiH2 → Nb(SiH2CH3)(CH3)2Cl2", "note": "Its own record has doubts.", "ωB97M-V": -238.0, "PW6B95-D3(BJ)": -247.4, "PBE0-D3(BJ)": -257.7, "r²SCAN-D4": -250.6}], "agreement": {"margin": 4.0, "all methods": {"on_each_member's_sign": {"agree": 3, "disagree": 0}, "on_each_pair's_order": {"agree": 3, "disagree": 0}}, "PW6B95-D3(BJ) against ωB97M-V": {"on_each_member's_sign": {"agree": 3, "disagree": 0}, "on_each_pair's_order": {"agree": 3, "disagree": 0}, "mean_difference": -9.67, "mean_absolute_difference_as_percent_of_the_mean_size": 5.2, "mean_absolute_difference_in_changes_between_members_as_percent_of_their_mean_size": 2.4}, "PBE0-D3(BJ) against ωB97M-V": {"on_each_member's_sign": {"agree": 3, "disagree": 0}, "on_each_pair's_order": {"agree": 3, "disagree": 0}, "mean_difference": -21.6, "mean_absolute_difference_as_percent_of_the_mean_size": 11.6, "mean_absolute_difference_in_changes_between_members_as_percent_of_their_mean_size": 4.7}, "r²SCAN-D4 against ωB97M-V": {"on_each_member's_sign": {"agree": 3, "disagree": 0}, "on_each_pair's_order": {"agree": 3, "disagree": 0}, "mean_difference": -16.7, "mean_absolute_difference_as_percent_of_the_mean_size": 8.9, "mean_absolute_difference_in_changes_between_members_as_percent_of_their_mean_size": 7.3}}}, {"quantity": "the enthalpy of the fastest path's highest saddle over the free reactants at 298 K, in kJ/mol", "methods_and_checks": ["Single points in def2-TZVPD in PySCF, on ωB97X-D3(BJ) structures (or in a few cases ωB97X-V's) that the learned potential OrbMol-v2 proposed, with harmonic thermal terms. Each is one reaction of free molecules in the gas, which was listed by rule, and the pair may react faster in another way. Against measurements on small molecules, ωB97M-V missed three of our five marks. Its reaction enthalpies are off by 7 kJ/mol on average (8%) in 27 cases with no transition metal, which passed, and by 20 (24%) in 14 with one, which missed. Its 16 rates of abstraction are off threefold on average, which passed. Its 12 other rates are off twentyfold, and their changes between like cases by 106%, which missed. The worst are its only two of transition metals: Ti(NMe2)4 with NH3 is ten million times too slow, for no known reason, and Fe(CO)4 with H2, which changes spin, 20,000 times too fast. Its 20 activation energies are off by 7 kJ/mol (42%), which missed. In that order CCSD(T), which lacks that Ti case, is off by 6%, 16%, elevenfold, eightfold and 21%. Four more cases have no calculated rate. Nearly all the rates are of silanes and germanes, and none is of Mo, W, Ru, Rh or Ir, nor of an exchange between centres, a silylation, an addition to an oxo or a transfer of O."], "members": [{"member": "Nb(CH3)3Cl2 + SiCl2 → Nb(SiCl2CH3)(CH3)2Cl2", "note": "Its own record has doubts.", "ωB97M-V": 9.9, "PW6B95-D3(BJ)": 6.4, "PBE0-D3(BJ)": 7.6, "r²SCAN-D4": 15.2}, {"member": "Nb(CH3)3Cl2 + SiF2 → Nb(SiF2CH3)(CH3)2Cl2", "note": "Its own record has doubts.", "ωB97M-V": -6.4, "PW6B95-D3(BJ)": -10.6, "PBE0-D3(BJ)": -8.9, "r²SCAN-D4": -6.7}], "agreement": {"margin": 4.0, "all methods": {"on_each_member's_sign": {"agree": 2, "disagree": 0}, "on_each_pair's_order": {"agree": 1, "disagree": 0}}, "PW6B95-D3(BJ) against ωB97M-V": {"on_each_member's_sign": {"agree": 2, "disagree": 0}, "on_each_pair's_order": {"agree": 1, "disagree": 0}, "mean_difference": -3.85, "mean_absolute_difference_as_percent_of_the_mean_size": 47.2, "mean_absolute_difference_in_changes_between_members_as_percent_of_their_mean_size": 4.3}, "PBE0-D3(BJ) against ωB97M-V": {"on_each_member's_sign": {"agree": 2, "disagree": 0}, "on_each_pair's_order": {"agree": 1, "disagree": 0}, "mean_difference": -2.4, "mean_absolute_difference_as_percent_of_the_mean_size": 29.4, "mean_absolute_difference_in_changes_between_members_as_percent_of_their_mean_size": 1.2}, "r²SCAN-D4 against ωB97M-V": {"on_each_member's_sign": {"agree": 2, "disagree": 0}, "on_each_pair's_order": {"agree": 1, "disagree": 0}, "mean_difference": 2.5, "mean_absolute_difference_as_percent_of_the_mean_size": 34.4, "mean_absolute_difference_in_changes_between_members_as_percent_of_their_mean_size": 34.4}}}]}